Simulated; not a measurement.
{"material": "I4₁md NbP(001) on I4₁/amd In₂S₃(001)", "family": "metals on semiconductors and insulators", "design": {"substrate": "In2S3", "film": "NbP", "fit": 1}, "method": "One abrupt interface between two stoichiometric slabs in vacuum, at 0 K, with the film strained to the substrate. The bulk runs that line the slabs up are on that build too, but HSE06's edges are from an earlier one, and keep the places that they have there against the middle of r²SCAN+rVV10's gap. Indices are on the axes of each space group's standard setting. Each crystal was relaxed beforehand in r²SCAN+rVV10 in VASP. The learned potential PET-MAD ranked its faces and endings, and with D3 chose the arrangement, and but for magnetic metals and some other magnets set the film's thinning and inner displacements and each slab's far face, which DFT holds as they are. On earlier builds of our DFT code (PAW, 480 eV, dipole correction), r²SCAN+rVV10 first relaxed up to 6 Å on each side of the interface, and the same atoms of each slab alone, for up to three pairs of endings. The reported pair is the one that then had the highest work of separation less the cost of its two cuts, which is the potential's less what the bare slabs gain in DFT. The (001) of NbP is cut with its metal outermost. Wherever its bare slab's outer plane isn't yet wholly of P, the method starts that slab again with its outer bilayer slid and turned over, so that each Nb lies over an atom of P in the next bilayer, and each P over one of Nb. The film is then joined to the substrate again. PET-MAD, with D3, tries 48 placings of the two relaxed slabs as rigid bodies, and r²SCAN+rVV10 relaxes the best. That cell ends 0.42 J/m² above the first, so the first is reported. In the reported joined cell, NbP's outer plane is still wholly of Nb. The other bare slab is the search's own, and may not be its lowest. Band edges are those of the unstrained bulk crystals in HSE06, plus any spin–orbit shift, lined up by the atoms' potentials in each slab's middle, and followed to the interface along any field there. The spin–orbit shifts of In₂S₃ are from r²SCAN in VASP. For In₂S₃, VASP's first run ended with a residual of over 0.02 in its density, so the shifts are a second's, which left the kinetic energy's density unmixed.", "check_against_measurements": {"summary": "The barriers were compared with published measurements on 249 pairs, whatever face was measured and with a pair's two barriers related by its measured gap, and were 0.45 eV off for electrons and 0.53 for holes (root mean square), with the largest misses on wide gaps. Their differences between two substrates under one metal beat predicting none, though for electrons only narrowly without the gaps of over 5 eV, but those between two metals on one substrate didn't: they were 0.44 eV off against 0.38, though 70% of those measured at 0.2 eV or more had the right sign. The works were compared with those of 62 pairs, mostly from liquid drops on ceramics or glass and then raised by 28% (the median by which the solid metals' calculated surface energies exceed their liquids' measured surface tensions), and were 0.76 J/m² too high on average, most of all on nitrides, SiC and diamond, and their differences were worse than predicting none (1.04 against 0.54 J/m²). The dipole is unchecked. Where two metals' barriers were calculated to differ by 0.65 eV or more, the measured difference was typically a third of that, so a ranking of metals is the calculation's, and may not hold in real contacts. The 25 electron barriers that were calculated at 0.6 eV or less, with 1.5 eV or more for holes, were 0.5 eV too low on average. About a fifth of the library was added after this comparison: most of its magnets, ordered alloys and semimetals, every crystal of over 24 atoms, and those with Pr, Nd or a noble gas. Eleven electron barriers with those metals, seven of them Cr's, were then 0.77 eV off, or 0.43 without Cr on BN, which was 2.2 eV too low. Three more were stopped unfinished.", "properties": {"electron barrier": {"bar": "missed, with an error in a change of substrate of 0.63 eV, against a bar of 0.40 and 1.31 for predicting no change", "least_change_taken_as_resolved": "0.65 eV"}, "hole barrier": {"bar": "missed, with an error in a change of substrate of 0.80 eV, against a bar of 0.40 and 1.71 for predicting no change", "least_change_taken_as_resolved": "0.8 eV"}}, "failed": {"a barrier's change between two metals on one substrate": "an error of 0.44 eV, against a bar of 0.40 and 0.38 for predicting no change", "work of separation": "an error in a change of 1.04 J/m², against a bar of 0.45 and 0.54 for predicting no change"}}, "known_limit": "Against measurements of liquid metals on crystals with a gap, this method's works of separation did worse than predicting no change. They are those of ideal, clean faces, and can be many times the measured ones, above all on diamond, SiC and nitrides. Our DFT code often warns that a k-mesh, which is shifted off Γ, lacks the crystal's symmetry. For 107 bulk crystals with that warning, the HSE06 gaps were within 0.1 eV of VASP's. Its effect on the slabs is untested.", "warnings": ["Only those faces of In₂S₃ that have small cells were tried, so it may have one of lower energy.", "Nothing tests how far the two crystals would react in time, or whether this interface could be grown. Other faces, endings or oxygen contents can give very different values."], "caution": "Some of these results are doubtful; see the notes after them.", "substrate": {"formula": "In2S3", "space_group": "I4_1/amd", "lattice_lengths_A": [7.643, 7.643, 32.488], "face": "(001)", "cells_in_the_ending": 1, "outer_planes_before_relaxing": "In₂S₄, In at 1.3 Å, In₂S₄ at 2.8 Å", "on_the_relaxed_bare_face": "each element's outermost atom lies at a depth of 0.0 Å for S and 0.6 Å for In", "hse06_gap_eV": 1.93, "r2scan_rvv10_gap_without_spin_orbit_coupling_eV": 1.46, "spin_orbit_coupling_included": true, "bare_ionisation_energy_eV": 6.74, "bare_electron_affinity_eV": 4.81}, "film": {"formula": "NbP", "space_group": "I4_1md", "lattice_lengths_A": [3.334, 3.334, 11.399], "face": "(001)", "cells_in_the_ending": 1, "outer_planes_before_relaxing": "Nb, P at 0.9 Å, Nb at 2.8 Å", "on_the_relaxed_bare_face": "each element's outermost atom lies at a depth of 0.0 Å for P and 0.8 Å for Nb", "note": "The lattice lengths are the unstrained crystal's, and the bare levels the strained film's.", "bare_work_function_eV": 4.59}, "fit": "5 cells of NbP(001) on 1 of In₂S₃(001), with [2-10] along [010], in 58.4 Å² and 110 atoms; the film is strained by +2.5% and +2.5% in the plane and −2.2% along its normal", "values": {"electron_barrier_eV": 0.11, "hole_barrier_eV": 1.82, "work_of_separation_J_per_m2": 0.86, "shortest_distance_across_A": 2.35, "interface_dipole_eV": -0.32}, "standard_errors": {"electron_barrier_eV": 0.2, "hole_barrier_eV": 0.2, "interface_dipole_eV": 0.2}, "definitions": {"electron_barrier_eV": "The substrate's conduction edge less the Fermi level.", "hole_barrier_eV": "The Fermi level less the substrate's valence edge.", "work_of_separation_J_per_m2": "The energy to part the interface into two relaxed slabs, with the film still strained.", "shortest_distance_across_A": "The shortest distance between an atom of the substrate and one of the film.", "interface_dipole_eV": "How far joining raises the film's levels against the substrate's, from where a common vacuum level puts them.", "standard_errors": "Rough allowances for tied endings, a field in a slab, charge in r²SCAN's bands or a semimetal's gap on the k-mesh. They aren't statistical, and leave out the method's own error."}, "search": ["the learned potential PET-MAD, with D3's dispersion, relaxed 32 placings, and has a work of separation of 2.32 J/m² for this one, against its own bare slabs", "In₂S₃ ends, before relaxing and in one cell of its face, in In₂S₄, In at 1.3 Å, In₂S₄ at 2.8 Å", "NbP ends, before relaxing and in one cell of its face, in Nb, P at 0.9 Å, Nb at 2.8 Å"], "other_endings": [], "bonding": "shortest distance across 2.35 Å (Nb–S, the film's atom first); contacts within 1.17 times their covalent radii and 0.7 Å of both atoms' shortest: Nb–S 12.0 per nm² at 2.35–2.66 Å, Nb–In 5.1 per nm² at 2.84–3.01 Å", "structure": {"cell_A": [[7.643, 0.0, 0.0], [0.0, 7.643, 0.0], [0.0, 0.0, 50.4]], "symbols": "S S In In S S In S S In In S S In S S In In S S S S In In S S In S S In In S S In S S In In S S S S In In S S In S S In In S S In S S In In S S P Nb P Nb P Nb P Nb P Nb P Nb P Nb P Nb P Nb P Nb P Nb P Nb P Nb P Nb P Nb P Nb P Nb P Nb P Nb P Nb P Nb P Nb P Nb P Nb P Nb", "substrate_atoms": 60, "positions_from_the_learned_potential_A": [[2.12, 3.82, 7.14], [5.52, 3.82, 7.15], [3.82, 5.73, 7.71], [3.82, 1.91, 7.71], [5.58, 7.64, 7.58], [2.06, 7.64, 7.58], [7.64, 3.82, 8.47], [3.82, 5.84, 10.23], [3.82, 1.8, 10.23], [5.81, 0.0, 10.12], [1.83, 7.64, 10.12], [0.0, 1.9, 10.13], [7.64, 5.74, 10.12], [3.82, 3.82, 11.61], [5.8, 0.0, 12.68], [1.84, 0.0, 12.68], [0.0, 1.76, 12.81], [0.0, 5.88, 12.81], [1.74, 3.82, 12.96], [5.9, 3.82, 12.96], [7.64, 2.08, 15.43], [7.64, 5.56, 15.43], [2.06, 3.82, 15.58], [5.58, 3.82, 15.58], [3.82, 5.66, 15.71], [3.82, 1.98, 15.71], [0.0, 0.0, 16.78], [1.96, 3.82, 18.23], [5.68, 3.82, 18.23], [3.82, 5.73, 18.26], [3.82, 1.91, 18.26], [5.68, 7.64, 18.28], [1.96, 7.64, 18.28], [0.0, 3.82, 19.73], [3.82, 5.8, 20.8], [3.82, 1.84, 20.8], [5.58, 0.0, 20.93], [2.06, 0.0, 20.93], [0.0, 1.74, 21.08], [0.0, 5.9, 21.08], [5.9, 7.64, 23.56], [1.74, 7.64, 23.56], [7.64, 2.06, 23.7], [7.64, 5.58, 23.7], [1.84, 3.82, 23.83], [5.8, 3.82, 23.83], [3.83, 0.04, 24.9], [7.56, 1.99, 26.42], [7.51, 5.65, 26.25], [1.76, 3.8, 26.38], [5.63, 3.84, 26.34], [3.75, 5.7, 26.46], [3.81, 1.98, 26.64], [0.72, 7.46, 27.66], [1.54, 4.6, 28.93], [5.53, 4.35, 29.35], [3.66, 6.02, 29.06], [4.46, 1.44, 29.08], [6.59, 7.59, 29.43], [1.71, 1.22, 29.47], [6.93, 3.79, 43.26], [4.64, 3.03, 42.43], [0.05, 5.32, 40.5], [5.4, 4.55, 39.57], [1.58, 4.55, 37.7], [6.93, 3.78, 36.8], [0.82, 3.01, 34.93], [6.18, 2.25, 34.02], [7.0, 3.72, 32.12], [4.71, 3.07, 31.37], [3.87, 5.32, 43.26], [1.58, 4.55, 42.43], [4.63, 6.84, 40.5], [2.34, 6.08, 39.57], [6.17, 6.08, 37.7], [3.87, 5.31, 36.8], [5.41, 4.54, 34.92], [3.11, 3.8, 34.04], [3.84, 5.35, 32.14], [1.59, 4.56, 31.31], [5.4, 0.73, 43.26], [3.11, 7.61, 42.43], [6.16, 2.26, 40.5], [3.87, 1.49, 39.57], [0.05, 1.49, 37.7], [5.4, 0.72, 36.8], [6.92, 7.6, 34.92], [4.63, 6.83, 34.03], [5.37, 0.71, 32.17], [3.05, 0.06, 31.29], [2.34, 2.26, 43.26], [0.05, 1.5, 42.43], [3.11, 3.79, 40.5], [0.81, 3.02, 39.57], [4.64, 3.02, 37.7], [2.35, 2.25, 36.8], [3.87, 1.49, 34.92], [1.56, 0.72, 34.01], [2.36, 2.32, 32.18], [0.06, 1.36, 31.26], [0.81, 6.84, 43.26], [6.16, 6.08, 42.43], [1.58, 0.73, 40.5], [6.93, 7.61, 39.57], [3.11, 7.6, 37.7], [0.82, 6.84, 36.8], [2.34, 6.09, 34.93], [0.06, 5.3, 34.02], [0.82, 6.79, 32.14], [6.15, 6.03, 31.29]], "relaxed_positions_A": [[2.12, 3.82, 7.14], [5.52, 3.82, 7.15], [3.82, 5.73, 7.71], [3.82, 1.91, 7.71], [5.58, 7.64, 7.58], [2.06, 7.64, 7.58], [7.64, 3.82, 8.47], [3.82, 5.84, 10.23], [3.82, 1.8, 10.23], [5.81, 0.0, 10.12], [1.83, 7.64, 10.12], [0.0, 1.9, 10.13], [7.64, 5.74, 10.12], [3.82, 3.82, 11.61], [5.8, 0.0, 12.68], [1.84, 0.0, 12.68], [0.0, 1.76, 12.81], [0.0, 5.88, 12.81], [1.74, 3.82, 12.96], [5.9, 3.82, 12.96], [7.64, 2.08, 15.43], [7.64, 5.56, 15.43], [2.06, 3.82, 15.58], [5.58, 3.82, 15.58], [3.82, 5.66, 15.71], [3.82, 1.98, 15.71], [0.0, 0.0, 16.78], [1.96, 3.82, 18.23], [5.68, 3.82, 18.23], [3.82, 5.73, 18.26], [3.82, 1.91, 18.26], [5.68, 7.64, 18.28], [1.96, 7.64, 18.28], [0.0, 3.82, 19.73], [3.82, 5.8, 20.8], [3.82, 1.84, 20.8], [5.58, 0.0, 20.93], [2.06, 0.0, 20.93], [0.0, 1.74, 21.08], [0.0, 5.9, 21.08], [5.9, 7.64, 23.56], [1.74, 7.64, 23.56], [7.64, 2.06, 23.7], [7.64, 5.58, 23.7], [1.84, 3.82, 23.83], [5.8, 3.82, 23.83], [3.84, 0.06, 24.95], [7.56, 1.97, 26.42], [7.45, 5.71, 26.26], [1.7, 3.85, 26.38], [5.68, 3.83, 26.33], [3.77, 5.67, 26.41], [3.81, 1.99, 26.66], [0.97, 7.48, 27.67], [1.52, 4.75, 28.91], [5.47, 4.34, 29.35], [3.71, 6.13, 29.0], [4.62, 1.44, 29.09], [6.68, 7.55, 29.4], [1.75, 1.39, 29.58], [6.93, 3.78, 43.35], [4.64, 3.02, 42.52], [0.06, 5.31, 40.6], [5.41, 4.54, 39.67], [1.59, 4.54, 37.8], [6.94, 3.77, 36.9], [0.84, 3.01, 35.01], [6.18, 2.25, 34.1], [7.03, 3.72, 32.19], [4.71, 3.05, 31.42], [3.88, 5.31, 43.35], [1.59, 4.54, 42.52], [4.64, 6.83, 40.6], [2.35, 6.07, 39.67], [6.17, 6.07, 37.8], [3.88, 5.3, 36.9], [5.42, 4.54, 35.01], [3.13, 3.8, 34.13], [3.83, 5.34, 32.19], [1.61, 4.5, 31.25], [5.41, 0.72, 43.35], [3.11, 7.6, 42.52], [6.17, 2.25, 40.6], [3.88, 1.48, 39.67], [0.06, 1.48, 37.8], [5.41, 0.71, 36.9], [6.94, 7.59, 35.01], [4.63, 6.83, 34.09], [5.38, 0.71, 32.22], [3.12, 0.08, 31.31], [2.35, 2.25, 43.35], [0.06, 1.49, 42.52], [3.11, 3.78, 40.6], [0.82, 3.01, 39.67], [4.65, 3.01, 37.8], [2.35, 2.24, 36.9], [3.88, 1.48, 35.01], [1.57, 0.71, 34.07], [2.4, 2.32, 32.27], [0.06, 1.37, 31.3], [0.82, 6.84, 43.35], [6.17, 6.07, 42.52], [1.59, 0.72, 40.6], [6.94, 7.6, 39.67], [3.12, 7.59, 37.8], [0.83, 6.83, 36.9], [2.35, 6.08, 35.01], [0.07, 5.29, 34.08], [0.84, 6.76, 32.2], [6.14, 6.02, 31.3]], "largest_force_eV_per_A": 0.028}, "notes_on_the_results": {"warnings": ["The Fermi level has reached r²SCAN's own conduction band, whose carriers hold it back, so the barriers are less sure. The edges are read just behind the relaxed atoms.", "The joined cell has rearranged, moving an atom of S in In₂S₃ by 1.5 Å, and another search could end elsewhere.", "Alone, the slab of NbP has rearranged, moving an atom of Nb by 2.0 Å. Its bare levels are that slab's, and the work is measured against it.", "The new slab is one more start, and not a search of the face's reconstructions, and the second joined cell is one more placing. A lower joined cell would have a higher work, and could have another line-up and dipole. The comparison with measurements had each search's own bare slabs and joined cell, so it doesn't test a work that is found this way."]}, "run_times": ["structure search with the learned potential PET-MAD and D3 (110 atoms): 166 s on 16 vCPUs (AMD EPYC).", "r²SCAN+rVV10 potentials and edges of a bulk crystal in our DFT code (40 atoms): 16 s on 16 vCPUs (AMD EPYC).", "HSE06 band edges of a bulk crystal in our DFT code (40 atoms): 16 s on 60 vCPUs (AMD EPYC).", "r²SCAN+rVV10 relaxation of a slab in our DFT code, 3 runs (50 to 110 atoms): 20 to 130 s each on 16 vCPUs (AMD EPYC, Intel Xeon).", "r²SCAN+rVV10 single point of a slab in our DFT code, 3 runs (50 to 110 atoms): 24 to 120 s each on 16 vCPUs (AMD EPYC).", "r²SCAN+rVV10 single point of a slab in our DFT code, 2 runs (110 atoms): 102 to 104 s each on 16 vCPUs (Intel Xeon).", "r²SCAN+rVV10 single point of a slab in our DFT code, 3 runs (50 to 60 atoms): 33 to 163 s each on 8 vCPUs (AMD EPYC, Intel Xeon).", "potentials and band edges of a bulk crystal in our DFT code, in r²SCAN+rVV10 (40 atoms): 21 s on 16 vCPUs (Intel Xeon).", "r²SCAN+rVV10 relaxation of a slab in our DFT code, 2 runs (50 to 110 atoms): 50 to 477 s each on 8 vCPUs (AMD EPYC, Intel Xeon).", "search of a film's placings with the learned potential PET-MAD and D3 (110 atoms): 56 s on 16 vCPUs (Intel Xeon).", "HSE06 band edges of In₂S₃, at listed points and over the zone, in our DFT code (40 atoms): 47 s on 16 vCPUs (AMD EPYC)."]}